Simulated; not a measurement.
{"property": "wetting of a surface by a metal: the energies of its first pseudomorphic layers", "metal": "Ag", "substrate": "Ir(111)", "series": ["Whole layers on Ir(111), by the metal", "Whole layers of Ag, by the substrate"], "slab": "The slab was cut from the bulk crystal, and its lowest 2 atoms are held. Its cell has 8 atoms.", "method": "Plane-wave PAW DFT, with a dipole correction, a 18×18 k-mesh and 0.15 eV of Gaussian smearing, from which the energies are extrapolated to none. r²SCAN+rVV10 (cutoff 570 eV) chose the structures. PBEsol (420 eV), rev-vdW-DF2 (420 eV) and RPBE (420 eV) relaxed those again wherever they give a value, with no wider search. Each of these has its own lattice constant. In the DFT code each final energy had a search for lower electronic states with collinear spins, which doesn't try every magnetic order. There is no spin–orbit, zero-point or thermal term, and no vibrations were calculated. The free atom is in each method's lowest state, which needn't be the real atom's.", "search": "Each layer has one atom in the face's smallest cell. It was relaxed from each deep hollow of the best stack so far. Each method then relaxed the best again from a shifted start with no symmetry, while the other places may be saddles. The buried layer began as the first, with its atom and the substrate's top one swapped. The face's smallest cell allows nothing with a longer period, such as a slightly denser or looser layer, a dislocation, a ripple, or an alloy or antiferromagnetic order within a layer, any of which could lie lower. The clean face is unreconstructed too, which favours wetting where the real one reconstructs.", "definitions": "A layer's energy is the best stack's with it less the best without it, for each atom, over the unstrained bulk metal. If the first is negative, a whole layer is lower than large islands on this bare surface, so the metal wets it in equilibrium. If it's positive, this pseudomorphic layer alone doesn't wet.", "known_errors": "This method missed our own mark against measurements. In r²SCAN+rVV10 the first layer's sign gave the observed growth in 29 of 35 pairs, and wrongly said 'wets' in 1 and 'does not wet' in 5, while guessing that metals alone are wetted gets 29. Most of the latter misses are cobalt's. Real growth needn't be in equilibrium, and no nitride or carbide was among those pairs. On twelve of their own faces, metals' layers, which should be zero, were within 0.04 eV of it (about 1% of their cohesive energies). The smallest cell can hold a layer that isn't stable. Growing a stack layer by layer can miss a lower one. ", "layers'_energies_over_the_bulk_metal_eV": {"layer 1": {"r²SCAN+rVV10": -0.23, "PBEsol": -0.24, "rev-vdW-DF2": -0.23, "RPBE": -0.15}, "layer 2": {"r²SCAN+rVV10": 0.02, "PBEsol": 0.02, "rev-vdW-DF2": 0.03, "RPBE": 0.08}, "layer 3": {"r²SCAN+rVV10": 0.08, "PBEsol": 0.07, "rev-vdW-DF2": 0.08, "RPBE": 0.12}}, "agreement_on_the_sign": {"layer 1": "all 4 methods agree", "layer 2": "too close to tell, as a value is within 0.04 eV of zero", "layer 3": "all 4 methods agree"}, "first_layer's_change_of_the_surface_energy_J_per_m2": {"r²SCAN+rVV10": -0.58, "PBEsol": -0.59, "rev-vdW-DF2": -0.56, "RPBE": -0.37}, "first_layer's_binding_against_free_atoms_eV": {"r²SCAN+rVV10": 3.4, "PBEsol": 3.32, "rev-vdW-DF2": 2.99, "RPBE": 2.17}, "first_layer_buried_under_the_substrate's_top_layer_over_lying_on_it_eV": {"r²SCAN+rVV10": 0.9, "PBEsol": 0.94, "rev-vdW-DF2": 0.91, "RPBE": 0.88}, "free_atom's_unpaired_electrons": {"r²SCAN+rVV10": 1.0, "PBEsol": 1.0, "rev-vdW-DF2": 1.0, "RPBE": 1.0}, "bulk_metal_cohesive_energy_eV": {"r²SCAN+rVV10": 3.17, "PBEsol": 3.09, "rev-vdW-DF2": 2.77, "RPBE": 2.02}, "in_r²SCAN+rVV10": {"surface_cell_ang": [[2.711, 0.0], [1.356, 2.348]], "bulk_metal": "fcc, with a = 4.077 Å", "principal_strains_of_the_layers_percent": {"against its own fcc (111)": [-6.0, -6.0]}, "clean_slab": {"work_function_eV": 5.63}, "with 1 layer": {"neighbours_beneath_from_the_first_layer_up": ["3 Ir at 2.88 Å, and straight above Ir at a depth of 6.80 Å"], "top_layer's_other_places_over_this_one_eV": {"3 Ir at 2.90 Å, and straight above Ir at a depth of 4.61 Å": 0.04}, "bader_charges_from_the_first_layer_up_e": [0.05], "Hirshfeld_moments_from_the_first_layer_up_muB": [0.0], "top_layer's_d_band_centre_within_-10_to_8_eV_of_the_Fermi_level_eV": -4.38, "work_function_eV": 4.97, "atoms_ang": ["Ir 1.356 0.783 2.000", "Ir 2.711 1.565 4.214", "Ir 0.000 0.000 6.406", "Ir 1.356 0.783 8.629", "Ir 2.712 1.566 10.842", "Ir 0.001 0.000 13.061", "Ir 1.356 0.783 15.271", "Ir 2.712 1.566 17.440", "Ag 4.065 2.347 19.860"]}, "with 2 layers": {"neighbours_beneath_from_the_first_layer_up": ["3 Ir at 2.87 Å, and straight above Ir at a depth of 6.79 Å", "3 Ag at 2.92 Å, and straight above Ir at a depth of 7.05 Å"], "top_layer's_other_places_over_this_one_eV": {"2 Ag at 2.92 Å and 1 Ag at 2.93 Å, and straight above Ir at a depth of 4.88 Å": 0.0}, "bader_charges_from_the_first_layer_up_e": [0.08, -0.01], "Hirshfeld_moments_from_the_first_layer_up_muB": [0.0, 0.0], "top_layer's_d_band_centre_within_-10_to_8_eV_of_the_Fermi_level_eV": -4.59, "work_function_eV": 4.78, "atoms_ang": ["Ir 1.356 0.783 2.000", "Ir 2.711 1.565 4.214", "Ir 0.000 0.002 6.407", "Ir 1.356 0.786 8.630", "Ir 2.712 1.570 10.843", "Ir 0.001 0.007 13.062", "Ir 1.357 0.791 15.274", "Ir 2.712 1.575 17.446", "Ag 4.069 2.365 19.854", "Ag 5.425 3.156 22.320"]}, "with 3 layers": {"neighbours_beneath_from_the_first_layer_up": ["2 Ir at 2.87 Å and 1 Ir at 2.88 Å, and straight above Ir at a depth of 6.80 Å", "3 Ag at 2.91 Å, and straight above Ir at a depth of 7.04 Å", "1 Ag at 2.94 Å and 2 Ag at 2.95 Å, and straight above Ir at a depth of 7.36 Å"], "top_layer's_other_places_over_this_one_eV": {"1 Ag at 2.94 Å and 2 Ag at 2.95 Å, and straight above Ag at a depth of 4.95 Å": 0.0}, "bader_charges_from_the_first_layer_up_e": [0.07, 0.02, -0.02], "Hirshfeld_moments_from_the_first_layer_up_muB": [0.0, 0.0, 0.0], "top_layer's_d_band_centre_within_-10_to_8_eV_of_the_Fermi_level_eV": -4.58, "work_function_eV": 4.79, "atoms_ang": ["Ir 1.356 0.783 2.000", "Ir 2.711 1.565 4.214", "Ir 0.000 -0.001 6.408", "Ir 1.356 0.781 8.630", "Ir 2.712 1.563 10.843", "Ir 0.002 -0.003 13.061", "Ir 1.357 0.779 15.272", "Ir 2.713 1.561 17.447", "Ag 4.071 2.340 19.858", "Ag 5.430 3.115 22.310", "Ag 6.787 3.894 24.806"]}, "with the buried layer": {"top_atoms_ang": ["Ir 0.003 0.001 13.060", "Ir 1.359 0.784 15.225", "Ag 2.714 1.566 17.632", "Ir 4.070 2.349 20.015"]}}, "run_times": ["r²SCAN+rVV10 relaxation of a bulk metal in the DFT code, 2 runs (1 atoms): 9 to 12 s each on 8 vCPUs (AMD EPYC).", "r²SCAN+rVV10 relaxation of a clean slab (8 atoms): 131 s on 16 vCPUs (AMD EPYC).", "r²SCAN+rVV10 relaxation of whole layers, with the search for lower states, in the DFT code, 8 runs (9 to 11 atoms): 252 to 842 s each on 8 vCPUs (AMD EPYC).", "r²SCAN+rVV10 relaxation of whole layers from a shifted start, with no symmetry, in the DFT code, 4 runs (9 to 11 atoms): 67 to 255 s each on 8 vCPUs (AMD EPYC).", "PBEsol relaxation of a bulk metal in the DFT code, 2 runs (1 atoms): 8 s each on 8 vCPUs (AMD EPYC).", "PBEsol relaxation of a clean slab (8 atoms): 6 s on 16 vCPUs (AMD EPYC).", "PBEsol relaxation of whole layers, with the search for lower states, in the DFT code, 4 runs (9 to 11 atoms): 86 to 202 s each on 8 vCPUs (AMD EPYC).", "PBEsol relaxation of whole layers from a shifted start, with no symmetry, in the DFT code, 4 runs (9 to 11 atoms): 31 to 91 s each on 8 vCPUs (AMD EPYC).", "rev-vdW-DF2 relaxation of a bulk metal in the DFT code, 2 runs (1 atoms): 6 to 7 s each on 8 vCPUs (AMD EPYC).", "rev-vdW-DF2 relaxation of a clean slab (8 atoms): 7 s on 16 vCPUs (AMD EPYC).", "rev-vdW-DF2 relaxation of whole layers, with the search for lower states, in the DFT code, 4 runs (9 to 11 atoms): 89 to 208 s each on 8 vCPUs (AMD EPYC).", "rev-vdW-DF2 relaxation of whole layers from a shifted start, with no symmetry, in the DFT code, 4 runs (9 to 11 atoms): 35 to 170 s each on 8 vCPUs (AMD EPYC).", "RPBE relaxation of a bulk metal in the DFT code, 2 runs (1 atoms): 8 to 9 s each on 8 vCPUs (AMD EPYC).", "RPBE relaxation of a clean slab (8 atoms): 6 s on 16 vCPUs (AMD EPYC).", "RPBE relaxation of whole layers, with the search for lower states, in the DFT code, 4 runs (9 to 11 atoms): 92 to 246 s each on 8 vCPUs (AMD EPYC).", "RPBE relaxation of whole layers from a shifted start, with no symmetry, in the DFT code, 4 runs (9 to 11 atoms): 33 to 169 s each on 8 vCPUs (AMD EPYC).", "r²SCAN+rVV10 single point of a clean slab, with the search for lower states, in the DFT code (8 atoms): 125 s on 16 vCPUs (AMD EPYC).", "r²SCAN+rVV10 states of a free atom in the DFT code (1 atoms): 38 s on 8 vCPUs (AMD EPYC).", "PBEsol single point of a clean slab, with the search for lower states, in the DFT code (8 atoms): 41 s on 16 vCPUs (AMD EPYC).", "PBEsol states of a free atom in the DFT code (1 atoms): 9 s on 8 vCPUs (AMD EPYC).", "rev-vdW-DF2 single point of a clean slab, with the search for lower states, in the DFT code (8 atoms): 41 s on 16 vCPUs (AMD EPYC).", "rev-vdW-DF2 states of a free atom in the DFT code (1 atoms): 23 s on 8 vCPUs (AMD EPYC).", "RPBE single point of a clean slab, with the search for lower states, in the DFT code (8 atoms): 38 s on 16 vCPUs (AMD EPYC).", "RPBE states of a free atom in the DFT code (1 atoms): 10 s on 8 vCPUs (AMD EPYC)."]}